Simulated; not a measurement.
{"formula": "Pa2RhC2", "space_group": "I4/mmm", "property": "Bader charges", "method": {"name": "r²SCAN, with Bader's analysis of the density", "program": "our DFT code", "known_error": "In our tests on over 100 crystals, our DFT code's and VASP's mean charges of an element differed by 0.01 e in the median, and by about 0.3 e at most, in perchlorates, where our DFT code's match a calculation with all the electrons."}, "notes": ["A Bader charge is not an oxidation state: in a salt it's usually smaller, and in an alloy it also counts how the atoms share the space.", "Our own script averages the atoms' charges, and gives any maximum of the density on a bond between two like atoms of a non-metal or metalloid to those atoms.", "Electrons between the atoms, as in an electride, count as an atom's unless the density has a maximum there.", "The values leave out spin–orbit coupling.", "The remaining notes are on the crystal's structure and ground state.", "Few compounds of Pa have been made, so a missing competing phase is likelier than usual.", "DFT can miss strong correlation in the 5f bands of protactinium, so the real states at the Fermi level may be quite different."], "structure": {"cell": {"a": 3.536, "c": 12.66}, "sites": [["Pa", "4e", 0, 0, 0.353], ["Rh", "2a", 0, 0, 0], ["C", "4e", 0, 0, 0.1699]], "relaxed_in": "r²SCAN", "starting_structure": "a guess, made by putting other elements into another crystal's structure, and relaxing or resizing it with learned potentials"}, "values": {"mean_charges_e": {"Pa": 1.99, "Rh": -0.67, "C": -1.66}, "mean_basin_volumes_Å3": {"Pa": 17.9, "Rh": 19.6, "C": 11.8}}, "ground_state": {"method": "r²SCAN", "program": "our DFT code", "energy_above_hull_meV_per_atom": 0, "magnetic_order": "none"}, "run_times": {"this_property": ["Our DFT code, r²SCAN single point with Bader charges (5 atoms, 1,125 k-points): 31 s on 4 vCPUs (Intel Xeon)."]}}